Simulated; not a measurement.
{"property": "local vibrational modes of a defect", "host": "wurtzite GaN", "formula": "GaN", "defect": "Li on a site of Ga", "symbol": "Li_Ga", "charge": "-2", "space_group_of_the_host": "P6_3mc", "series": ["Local modes of an atom on a site of Ga in wurtzite GaN", "Local modes of Li_Ga in wurtzite GaN, by charge", "Local modes of Li_Ga(-2) across hosts"], "method": "Every value is calculated by DFT, and not measured, in the plane-wave PAW program VASP 6.6.1, and is in the meta-GGA r²SCAN unless it's under another method's name. The cell has 72 sites, on the lattice of r²SCAN in our DFT code, with one mean-value k-point, a cutoff of 500 eV and the PAW files Ga_d_GW, Li_sv_GW and N_GW_new. Its charge has a uniform background, and its forces no correction for that. Each run began with a rough one in PBEsol, from neutral atoms, whose mismatch in charge can set off a BRMIX warning there. The form and spin that it starts from were the lowest at this charge in HSE06, in a search of many sites, shapes and spins in our DFT code, on an earlier build, in which this charge is stable for some Fermi levels. That leaves out states whose carrier spreads into the host's bands. Such a search misses a lower form in about 4% of cases. r²SCAN relaxed that start, and moved the light atom (Li#1) by ±0.02 Å along three axes. The other force constants began as the perfect supercell's in r²SCAN, with guessed springs for new bonds. Those that a local mode needs were then calculated, by further moves along it, until at least 95% of it lay along calculated moves. That analysis is by our own code. To compare methods, the screened hybrid HSE06 and the GGAs PBEsol and RPBE were each set to relax the defect in that cell, and to move it there along the highest of those modes, up to three (only the highest of a degenerate set), allowing for a small change in their shape. All keep that one lattice. Each method's own would change its values. There is no dispersion term, spin–orbit coupling, temperature or zero-point expansion of the lattice.", "lab_check": "For modes of heavier atoms, r²SCAN passed a check against 45 measured lines in semiconductors, with none in an oxide. It found no mode for one. Its harmonic values of the rest were 2.0% off on average and 9% at worst, and its changes between defects in one host were 8% off, with the right sign in 269 of the 270 that were over 3%. HSE06 was about 2% off, and PBEsol and RPBE 3 to 4% too low. Over both H and heavier atoms, 45 isotope shifts were 4.6% off. Most of the measured lines were read in abstracts, reviews and tables, and no mode in a gap of the host's bands was among them.", "known_error": "In 95 defects in oxides, nitrides and other crystals with wide gaps, a cell of about twice this size changed local modes by 0.5% on average and 2.6% at most, but for one that relaxed otherwise. A 2×2×2 k-mesh changed those of about 120 defects by 0.2% on average and 3% at most. Harder PAW files at 950 eV changed 115 defects' modes by 0.5% on average and 7% at most. Moving every atom changed three defects' by at most 0.2%. A mode near a band's edge can count as local in one cell and not in another, and one can be missed if it's weakly localised, above all in a gap, or if it lies mostly on a displaced neighbour. Under 1,000 cm⁻¹ HSE06's values, which come from its forces, are now and then rough. ", "definitions": "A local mode here lies outside the perfect crystal's phonon bands (over 1% above their top, or in a gap and 2.5% clear of them), and has at least 30% of its kinetic energy on the light atoms and their neighbours. The defect's other atoms may have modes of their own, which are given apart, and only where they were calculated and lie over 2% above the bands. The point group is that of the atoms within about 3 Å of the defect, to 0.05 Å. Modes that it makes degenerate are given as one, at their mean, since the cell's shape and its k-points can split them, and can lower the point group too. Wavenumbers are harmonic unless they're called anharmonic, and are for each element's commonest isotope. Whether a mode shows in infrared absorption or Raman scattering isn't calculated. A light atom's force constants and own wavenumbers are with every other atom held, along its three principal axes, and aren't lines of a spectrum. Its quartiles are those of the wavenumbers among which its kinetic energy along that axis is shared once all atoms move. Inside the host's bands these are rough, since they rest mostly on the perfect crystal's force constants, and are no sharp lines. A small v is a vacancy.", "structure_in_r²SCAN": {"shape": "One Li lies on a 4-fold site of Ga, with 4 N at 2.02 to 2.03 Å.", "point_group": "C3v", "atoms_Å": {"Li#1": "0.000 0.000 0.000", "N#2": "-1.660 -0.949 -0.650", "N#3": "0.002 1.918 -0.648", "N#4": "1.663 -0.954 -0.650", "N#5": "0.000 0.004 2.034", "Ga#6": "1.562 -0.895 2.583", "Ga#7": "-1.561 2.737 0.004", "Ga#8": "0.003 1.806 2.585", "Ga#9": "-3.152 -0.009 0.004"}, "largest_force_left_eV/Å": 0.008}, "electrons_in_r²SCAN": {"net_spin_μB": 0, "least_gap_within_one_spin_at_the_k_point_eV": 3.34, "energies_of_other_net_spins_above_it_unrelaxed_eV": {"2 μB": 3.35}}, "top_of_the_host's_phonon_bands_in_r²SCAN": "742 cm⁻¹, from the force constants of a perfect cell of 156 sites. Those lack the long-range field of the longest longitudinal optical waves, which may lie higher, or in a gap. Without that field a gap among the optical bands can also close, and a mode in it then isn't listed.", "local_modes": [{"r²SCAN_wavenumber_cm⁻¹": 759, "degeneracy": 2, "split_in_this_cell_into_cm⁻¹": [759, 758], "lies": "2% above the host's phonon bands, but so near them that the longest longitudinal optical waves, which the cell lacks, may reach it", "motion": "It's mostly a motion of other atoms, with under a tenth of its kinetic energy on Li#1.", "shares_of_its_kinetic_energy": {"N#2": 0.21, "N#3": 0.18, "N#4": 0.17, "N#5": 0.14}, "by_method_cm⁻¹": {"r²SCAN": 759, "HSE06": 764, "PBEsol": 734, "RPBE": 739}, "methods'_range_as_%_of_their_mean": 3.9}, {"r²SCAN_wavenumber_cm⁻¹": 750, "degeneracy": 1, "lies": "1% above the host's phonon bands, but so near them that the longest longitudinal optical waves, which the cell lacks, may reach it", "motion": "It's mostly a motion of other atoms, with under a tenth of its kinetic energy on Li#1.", "shares_of_its_kinetic_energy": {"N#2": 0.23, "N#4": 0.23, "N#3": 0.23}, "moves_for_a_longest_of_1": {"Li#1": "0.00 0.01 -0.25", "N#2": "-0.28 -0.25 0.93", "N#3": "0.00 0.36 0.92", "N#4": "0.28 -0.23 0.93", "Ga#7": "0.04 -0.03 -0.03", "Ga#9": "0.04 -0.02 -0.03"}, "changes_of_bonds_with_those_moves": {"Li#1–N#5": 0.22}, "by_method_cm⁻¹": {"r²SCAN": 750, "HSE06": 753, "PBEsol": 726, "RPBE": 730}, "methods'_range_as_%_of_their_mean": 3.7}, {"r²SCAN_wavenumber_cm⁻¹": 516, "degeneracy": 2, "split_in_this_cell_into_cm⁻¹": [518, 513], "lies": "in the gap between the host's phonon bands, from 342 to 538 cm⁻¹", "shares_of_its_kinetic_energy": {"Li#1": 0.57, "N#2": 0.13, "N#3": 0.11, "N#4": 0.08}, "isotopes_in_r²SCAN": [{"change": "⁶Li in place of ⁷Li at Li#1", "no_value": "It then mixes with other modes, or no longer counts as local."}], "by_method_cm⁻¹": {"r²SCAN": 518, "HSE06": 503, "PBEsol": 506, "RPBE": 544}, "methods'_range_as_%_of_their_mean": 7.9}, {"r²SCAN_wavenumber_cm⁻¹": 503, "degeneracy": 1, "lies": "in the gap between the host's phonon bands, from 342 to 538 cm⁻¹", "shares_of_its_kinetic_energy": {"Li#1": 0.43, "N#4": 0.17, "N#3": 0.1, "N#2": 0.09, "N#5": 0.07}, "moves_for_a_longest_of_1": {"Li#1": "0.17 -0.08 -0.98", "N#2": "0.26 0.15 0.11", "N#3": "0.00 -0.31 0.12", "N#4": "-0.36 0.21 0.16", "N#5": "0.01 0.00 0.29"}, "changes_of_bonds_with_those_moves": {"Li#1–N#2": -0.54, "Li#1–N#3": -0.57, "Li#1–N#4": -0.94, "Li#1–N#5": 1.27}, "direction_of_Li#1's_move": "11° from the c axis", "isotopes_in_r²SCAN": [{"change": "⁶Li in place of ⁷Li at Li#1", "no_value": "It then mixes with other modes, or no longer counts as local."}]}, {"r²SCAN_wavenumber_cm⁻¹": 500, "degeneracy": 1, "lies": "in the gap between the host's phonon bands, from 342 to 538 cm⁻¹", "motion": "It's mostly a motion of other atoms, with under a tenth of its kinetic energy on Li#1.", "shares_of_its_kinetic_energy": {"N#5": 0.4, "N#3": 0.1, "N#4": 0.09, "N#2": 0.09, "Li#1": 0.07, "Ga#8": 0.02, "Ga#6": 0.02}, "moves_for_a_longest_of_1": {"Li#1": "-0.01 -0.06 -0.58", "N#2": "-0.38 -0.22 -0.15", "N#3": "0.00 0.47 -0.18", "N#4": "0.39 -0.22 -0.16", "N#5": "-0.01 0.00 1.00", "Ga#6": "-0.07 0.04 -0.07", "Ga#7": "0.04 -0.04 -0.01", "Ga#8": "0.00 -0.08 -0.07", "Ga#9": "0.05 -0.02 -0.01"}, "changes_of_bonds_with_those_moves": {"Li#1–N#2": 0.24, "Li#1–N#3": 0.38, "Li#1–N#4": 0.27, "Li#1–N#5": 1.58}, "isotopes_in_r²SCAN": [{"change": "⁶Li in place of ⁷Li at Li#1", "wavenumber_cm⁻¹": 500, "shift_cm⁻¹": 0.5}, {"change": "¹⁵N in place of ¹⁴N at N#5", "wavenumber_cm⁻¹": 492, "shift_cm⁻¹": -7.5}]}, {"r²SCAN_wavenumber_cm⁻¹": 425, "degeneracy": 2, "split_in_this_cell_into_cm⁻¹": [426, 424], "lies": "in the gap between the host's phonon bands, from 342 to 538 cm⁻¹", "shares_of_its_kinetic_energy": {"Li#1": 0.3, "N#4": 0.13, "N#3": 0.12, "N#2": 0.11, "Ga#9": 0.03, "Ga#7": 0.03}, "isotopes_in_r²SCAN": [{"change": "⁶Li in place of ⁷Li at Li#1", "wavenumber_cm⁻¹": 433, "shift_cm⁻¹": 8.0}]}, {"r²SCAN_wavenumber_cm⁻¹": 418, "degeneracy": 1, "lies": "in the gap between the host's phonon bands, from 342 to 538 cm⁻¹", "shares_of_its_kinetic_energy": {"Li#1": 0.36, "N#5": 0.2, "Ga#6": 0.07, "Ga#8": 0.06, "N#2": 0.04, "N#3": 0.04, "N#4": 0.02}, "moves_for_a_longest_of_1": {"Li#1": "-0.06 0.02 -1.00", "N#2": "-0.19 -0.11 -0.11", "N#3": "0.00 0.20 -0.10", "N#4": "0.12 -0.07 -0.08", "N#5": "0.00 0.00 -0.52", "Ga#6": "0.10 -0.06 0.06", "Ga#8": "0.00 0.12 0.06"}, "changes_of_bonds_with_those_moves": {"Li#1–N#2": -0.12, "Li#1–N#3": -0.11, "Li#1–N#4": -0.1, "Li#1–N#5": 0.47}, "direction_of_Li#1's_move": "4° from the c axis", "isotopes_in_r²SCAN": [{"change": "⁶Li in place of ⁷Li at Li#1", "wavenumber_cm⁻¹": 428, "shift_cm⁻¹": 9.6}, {"change": "¹⁵N in place of ¹⁴N at N#5", "wavenumber_cm⁻¹": 415, "shift_cm⁻¹": -3.1}]}], "light_atoms_in_r²SCAN": [{"atom": "Li#1", "neighbours_Å": {"N#2": 2.02, "N#3": 2.024, "N#4": 2.025, "N#5": 2.034}, "principal_axes": [{"axis": "-0.42 -0.91 -0.02", "force_constant_eV/Å²": 5.92, "own_wavenumber_cm⁻¹": 479, "quartiles_cm⁻¹": [430, 510, 520]}, {"axis": "-0.90 0.42 -0.07", "force_constant_eV/Å²": 5.91, "own_wavenumber_cm⁻¹": 478, "quartiles_cm⁻¹": [420, 510, 510]}, {"axis": "-0.07 0.01 1.00", "force_constant_eV/Å²": 5.46, "own_wavenumber_cm⁻¹": 460, "quartiles_cm⁻¹": [420, 500, 500]}]}], "bonds_by_method_Å": {"mean from Li#1 to N#2, N#3, N#4 and N#5": {"r²SCAN": 2.026, "HSE06": 2.035, "PBEsol": 2.027, "RPBE": 1.997}}, "host_crystal": {"primitive_cell_Å": ["3.1839 0.0000 0.0000", "-1.5920 2.7574 0.0000", "0.0000 0.0000 5.1846"], "supercell_matrices": {"72 sites": [[-2, 1, 1], [2, -1, 1], [3, 3, 1]]}}, "run_times": ["r²SCAN relaxation, force constants and local modes, in VASP, in the small cell (72 atoms): 7,662 s on 16 vCPUs (AMD EPYC).", "HSE06 relaxation and displacements, in VASP, in the small cell (72 atoms): 3,316 s on 32 vCPUs (AMD EPYC).", "PBEsol relaxation and displacements, in VASP, in the small cell (72 atoms): 396 s on 16 vCPUs (Intel Xeon).", "RPBE relaxation and displacements, in VASP, in the small cell (72 atoms): 658 s on 16 vCPUs (AMD EPYC).", "r²SCAN single point at another spin, in VASP, in the small cell (72 atoms): 458 s on 16 vCPUs (Intel Xeon)."]}